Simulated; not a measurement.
{"film": "amorphous In–Ga–Zn oxide (In:Ga:Zn = 2:3:1)", "defect": "one F in place of an O", "series": "F atoms in place of O in amorphous In–Ga–Zn oxide (In:Ga:Zn = 2:3:1), from site to site", "method": "Plane-wave PAW DFT in our DFT code, at the one k-point (¼, ¼, ¼) and at the film's own fixed lattice. r²SCAN found the structures, with the middle of a smooth cutoff at 330 eV in the searches and then at 540 eV. HSE06, DD-PBE0 and HISS are single points at those structures, at 510 eV. DD-PBE0 has 1/ε∞ = 0.282 of exact exchange, by the film's calculated ε∞, and HISS is a double range-separated hybrid. An even number of electrons was relaxed without spin, and then tested for a lower magnetic state in r²SCAN, but not in the hybrids. \"HSE06, relaxed\" is no single point, but has each structure converged again in HSE06. At each charge DFT relaxed starting structures about the site. Where a first round of those gave a form of the wanted sort, with an even number of electrons, a learned potential proposed more. The lowest form of that sort was taken, which needn't be the lowest in the cell. Where hops were searched, it then settled, step by step, into any lower minimum that it reaches with its charge kept, either over less than 0.2 eV or, if that minimum is no hop away, by a way no higher than its lowest hop. The film wasn't annealed about it. At +1 it's the ion F⁻ at the chosen O's site, or within 2.5 Å of it. At −1, r²SCAN searched for a form that traps two further electrons on metals, of which one lies within 4.2 Å of that site or of the ion. Where there is none, or the level (+1/−1) lies over the conduction edge, it's a shallow donor as far as this search shows, and any such trap is at most metastable. Its starts had the ion at or beside its site, so that form and level are for an ion that has had no time to diffuse away. Parting into a neutral vacancy and a distant ion is often lower, and is estimated apart, where both were calculated. That adds the vacancy's formation energy to that of the added ion that is its cell's lowest in r²SCAN, with no interaction or barrier. Charge 0 wasn't searched, since all three traps of one electron that we tested gave it to the band in a larger cell. A hop moves the defect by over 1.5 Å, or changes which anions are bonded to each other. It keeps its charge all the way, and in r²SCAN has a barrier back of at least 0.15 eV. Ways on which the charge leaves for a band weren't aimed at, and don't count. A move of under 2.5 Å counts only if the ion both loses a metal and gains one. Changing places with an O was hardly searched. A hop may only cross the void that it's in, and leaving that can take several times as much, so the lowest doesn't show how mobile it is. Its hops were aimed at places between the film's atoms. Most leave its own site vacant, though an O may move in. Those by way of a second vacancy, which may be far lower, weren't searched. A hop's barrier is r²SCAN's highest saddle over the start, with no zero-point energy or correction for images. Where it has several, those within 0.1 eV of that one were tested too, and some lower ones, as where its prefactor is large. Its rate adds the waiting time over any of them that lengthens the wait by a quarter or more in some method. An untested one may still be the slowest. A rate is along that one way, and counts no time in any minimum but the start. A hop's end may fall further. A single hop may be undone, so these aren't the activation energies of diffusion. Climbing-image nudged elastic bands (NEBs) ran towards the likeliest neighbouring minima. A saddle was sought at each hump, and any that converged was relaxed down both sides, until saddles, or NEBs with no hump, joined the two ends, or a few rounds had run. The lowest hops found are given, with each sort of end in turn. Rates are from harmonic transition-state theory with quantum modes and no thermal expansion, times Skodje and Truhlar's tunnelling factor for a parabolic barrier. A prefactor is one saddle's rate divided by exp(−barrier/kT), so it includes the zero-point energy, which the barrier leaves out. Every method's rate has r²SCAN's prefactor, in which any other mode within 15 cm⁻¹ of zero counts as 15. The modes are the whole cell's, at the lower cutoff. Structures and charges are r²SCAN's. A way that was still unjoined after a few rounds of NEBs was dropped, unless those put it under every joined hop, in which case more were run. In, Ga and Zn count as bonded to O, F or N within 2.65, 2.35 and 2.5 Å, and to Cl within 0.35 more. Two anions are bonded within 2.1 Å, or 2.3 with Cl. A metal's count of O leaves out an added O₂. Its bond to O is broken or made if it passes that length by 0.15 Å on both sides.", "film's_making": "The film is modelled by 8 cubic, periodic and stoichiometric cells of 174 atoms, with no surface and no hydrogen of their own. A learned potential cooled each from a melt, at 10 K/ps from 1,900 to 700 K, at no pressure. r²SCAN relaxed the cells to zero pressure, though a cube keeps a shear stress of about 1 GPa, and aged them: it put a vacancy (neutral, and +2) or a proton at each O, or a hydride beside each metal atom, relaxed, undid that and relaxed again, and kept any form that was over 0.04 eV lower with no O–O or metal–metal bond. A wider search can still find lower ones. A sputtered or ALD film isn't made so, and its structure may differ.", "known_errors": "At 14 sites of seven such defects in two compositions, r²SCAN's search was repeated with about twice the starts and paths. Two, of F and Cl in an O's place, found lower starts and hadn't ended. Of the others' 14 lowest barriers, eight stayed within 0.05 eV, and six fell, by 3 to 23%, so a lower hop is often missed. Converged again in cells four times as large, in r²SCAN at the lower cutoff, 13 barriers moved by 0.06 eV (root mean square; 4% of their mean), and one of them by about 20%. Another, which moves 26 atoms, didn't converge there. At the same structures, 94 r²SCAN barriers, none of them O₂'s, differed in VASP by 0.05 eV (root mean square; 4% of their mean), and the oxide ion's by 9%. Against the RPA at the same structures, 131 barriers of F, Cl, N₂ and the oxide ion differed by 8% in r²SCAN, 4% in HSE06, 5% in DD-PBE0 and 14% in HISS (root mean squares, over their mean of 1.3 eV). These defects' prefactors weren't tested, and nor was the harmonic approximation.", "lab_check": "We know of no measured barrier or rate that is surely this defect's, so these values are unchecked.", "cell": {"atoms": "In24 Ga36 Zn12 O102", "side_Å": 13.03, "film's_density_g/cm³": 5.81}, "site": "cell 1, site 82 (In2GaZn), an O that was chosen at random, apart from its cell's others", "charges": [{"charge": "+1", "start": {"it_is": "a fluoride ion", "its_anions": [{"atom": "F", "its_metals_(and_how_many_O_each_has)": "Ga at 1.89 Å (3 O), In at 2.23 Å (5 O), In at 2.40 Å (5 O)", "Bader_charge_e": -0.8}]}, "search": "36 relaxations at neighbouring places, 27 NEBs and 32 saddles, some of which may be the same", "hops": [{"hop": "F moves to another place", "its_move_Å": 1.61, "its_metals": {"kept": "In", "lost": "InGa", "gained": "In2"}, "from_its_site_at_the_start_and_the_end_Å": [0.4, 2.0], "an_O_ends_within_1_Å_of_where_it_was": false, "saddles_on_the_way": 2, "at_the_highest": "a rearrangement on the way", "film's_change": {"furthest_move": "Zn by 2.23 Å", "move_over_0.5_Å": "1 Zn, 1 F, 12 O, 1 In and 1 Ga", "bonds_broken": "3 In–O, 1 Ga–O and 3 Zn–O", "bonds_made": "5 In–O, 6 Ga–O and 2 Zn–O"}, "saddle": {"its_unstable_mode_moves_most": "O", "its_anions": [{"atom": "F", "its_metals_(and_how_many_O_each_has)": "Ga at 2.16 Å (4 O), In at 2.24 Å (4 O), In at 2.42 Å (6 O), In at 2.48 Å (5 O)", "Bader_charge_e": -0.81}], "moving_O's_metals": "In at 2.00 Å (5 O), In at 2.04 Å (5 O), In at 2.04 Å (6 O)", "atoms_within_3.5_Å_of_the_moving_O_xyz": "O 0.00 0.00 0.00; In -1.70 -0.97 0.39; In 1.91 -0.23 0.68; In -0.39 0.91 -1.79; F 0.92 -2.44 0.15; O 1.25 1.34 2.01; O -2.06 -0.57 -1.70; O 1.52 1.89 -1.32; O -1.22 -0.60 2.47; O -1.11 2.75 -1.09; O 2.84 -0.77 -1.16; Ga -0.04 0.69 3.12; O 0.37 -0.91 -3.06; Zn 0.71 3.25 -0.05; In 1.72 -2.30 -1.93", "imaginary_wavenumber_cm⁻¹": 21}, "end": {"it_is": "a fluoride ion", "its_anions": [{"atom": "F", "its_metals_(and_how_many_O_each_has)": "In at 2.25 Å (5 O), In at 2.29 Å (5 O), In at 2.47 Å (5 O)", "Bader_charge_e": -0.82}]}, "end_over_the_start_eV": {"r²SCAN": 0.78, "HSE06": 1.0, "DD-PBE0": 1.05, "HISS": 1.32, "HSE06, relaxed": 0.97}, "barrier_eV": {"r²SCAN": 0.95, "HSE06": 1.12, "DD-PBE0": 1.16, "HISS": 1.4, "HSE06, relaxed": 1.12}, "barrier's_range_across_methods": {"eV": 0.46, "percent_of_their_mean": 40}, "zero-point_change_eV": -0.05, "rates": {"100 °C": {"prefactor_THz": 54.0, "log10_of_the_rate_per_second": {"r²SCAN": 1.0, "HSE06": -1.4, "DD-PBE0": -2.0, "HISS": -5.2, "HSE06, relaxed": -1.3}, "range_in_decades": 6.2}, "250 °C": {"prefactor_THz": 43.0, "log10_of_the_rate_per_second": {"r²SCAN": 4.5, "HSE06": 2.8, "DD-PBE0": 2.4, "HISS": 0.1, "HSE06, relaxed": 2.9}, "range_in_decades": 4.4}, "400 °C": {"prefactor_THz": 39.0, "log10_of_the_rate_per_second": {"r²SCAN": 6.5, "HSE06": 5.2, "DD-PBE0": 4.9, "HISS": 3.1, "HSE06, relaxed": 5.2}, "range_in_decades": 3.4}}, "notes": ["Much of the cell rearranges on the way, so its barrier and prefactor may depend strongly on the cell's size."]}], "barriers_of_the_other_hops_that_were_found,_in_r²SCAN_at_the_lower_cutoff_eV": [1.07, 1.23, 1.42, 1.5, 1.7, 1.71, 2.0], "notes": ["While its hops were searched, it settled 0.16 eV under the first search's lowest form, in r²SCAN, and they start from there.", "r²SCAN's search also met a minimum 0.71 eV under the start, with the defect 2.9 Å away and 3 of the atoms moved by over 0.5 Å."]}], "note_on_the_runs": "A run of rough relaxations has up to four, with the time of all and the steps of the longest.", "run_times": ["rough r²SCAN relaxations of a search, in our DFT code, 10 runs (174 atoms): 383 to 1,341 s each on 4 vCPUs (AMD EPYC, AMD EPYC 9755, Intel Xeon).", "rough r²SCAN bands, with their saddles and descents, in our DFT code, 27 runs (174 atoms): 477 to 5,659 s each on 4 vCPUs (AMD EPYC, AMD EPYC 9755, Intel Xeon).", "r²SCAN saddle search and single point, in our DFT code (174 atoms): 581 s on 8 vCPUs (AMD EPYC).", "single points in HSE06, DD-PBE0, HISS, with the search for lower states, in our DFT code, 2 runs (174 atoms): 42 to 48 s each on one H100.", "HSE06 saddle search and single point, in our DFT code (174 atoms): 39 s on one H100.", "r²SCAN relaxation and single point, in our DFT code (174 atoms): 177 s on 8 vCPUs (AMD EPYC).", "HSE06 relaxation and single point, in our DFT code (174 atoms): 42 s on one H100.", "the whole cell's rough r²SCAN force constants, by finite differences, in our DFT code, 2 runs (174 atoms): 215 to 258 s each on one H100."]}